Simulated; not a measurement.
{"material": "P-4m2 CdZnTe₂(001) [zincblende (100)] on P3₁21 Te(10-10)", "family": "junctions of semiconductors and insulators", "design": {"substrate": "Te", "film": "CdZnTe2", "fit": 1}, "method": "One abrupt interface between two stoichiometric slabs in vacuum, at 0 K, with the film strained to the substrate. Indices are on the axes of each space group's standard setting. Each crystal was relaxed beforehand in r²SCAN+rVV10 in VASP. The learned potential PET-MAD ranked its faces and endings, and with D3 chose the arrangement, and but for magnetic metals and some other magnets set the film's thinning and inner displacements and each slab's far face, which DFT holds as they are. r²SCAN+rVV10 in our DFT code (PAW, 480 eV, dipole correction) relaxed up to 6 Å on each side of the interface, and the same atoms of each slab alone, for up to three pairs of endings. The values are those of the pair with the highest work of separation less the cost of its two cuts, which is the potential's less what the bare slabs gain in DFT. Band edges are those of the unstrained bulk crystals in HSE06, plus any spin–orbit shift from r²SCAN in VASP, lined up by the atoms' potentials in each slab's middle, and followed to the interface along any field there.", "check_against_measurements": {"summary": "The valence offsets were compared with published measurements on 103 pairs, whatever face was measured, and the conduction offsets on 40, many of them derived from measured gaps. They were 0.91 and 0.93 eV off (root mean square). Half of the valence offsets were within 0.38 eV, but 19 missed by over 1 eV, and the worst by 3.9 eV. Sorted afterwards, those with a face that is said to be made neutral by a partly filled plane, or with a warning of a field, did no better than predicting no change, and those with a gap of over 6 eV were about 1.2 eV off. The work and the dipole are unchecked. About a fifth of the library was added after this comparison: most of its magnets, ordered alloys and semimetals, every crystal of over 24 atoms, and those with Pr, Nd or a noble gas.", "properties": {"valence offset": {"bar": "missed, with a mean error in a change of 0.92 eV, against a bar of 0.35 and 1.76 for predicting no change", "least_change_taken_as_resolved": "0.95 eV"}, "conduction offset": {"bar": "missed, with a mean error in a change of 0.70 eV, against a bar of 0.35 and 1.42 for predicting no change", "least_change_taken_as_resolved": "0.95 eV"}}}, "warnings": ["Under this face, CdZnTe₂'s ordered cell has planes with unlike shares of Cd and Zn, where a random alloy's are alike. So its bare levels and the values belong to this ordering and ending, and needn't be the alloy's.", "CdZnTe₂ is a small ordered cell, which stands for a crystal whose mixed atoms are usually disordered. Its gap and band edges may differ from a random one's by a few tenths of an eV.", "Nothing tests how far the two crystals would react in time, or whether this interface could be grown. Other faces, endings or oxygen contents can give very different values."], "caution": "Some of these results are doubtful; see the notes after them.", "substrate": {"formula": "Te", "space_group": "P3_121", "lattice_lengths_A": [4.467, 4.467, 5.95], "face": "(10-10)", "cells_in_the_ending": 1, "outer_planes_before_relaxing": "Te, Te at 1.0 Å, Te at 2.1 Å", "hse06_gap_eV": 0.41, "r2scan_rvv10_gap_without_spin_orbit_coupling_eV": 0.34, "spin_orbit_coupling_included": true, "bare_ionisation_energy_eV": 4.7, "bare_electron_affinity_eV": 4.29}, "film": {"formula": "CdZnTe2", "space_group": "P-4m2", "lattice_lengths_A": [4.431, 4.431, 6.381], "face": "(001)", "cells_in_the_ending": 2, "outer_planes_before_relaxing": "Zn, Te₂ at 1.5 Å", "on_the_relaxed_bare_face": "each element's outermost atom lies at a depth of 0.0 Å for Te, 0.0 Å for Zn and 1.8 Å for Cd", "note": "The lattice lengths are the unstrained crystal's, and the bare levels the strained film's.", "hse06_gap_eV": 1.53, "r2scan_rvv10_gap_without_spin_orbit_coupling_eV": 1.36, "spin_orbit_coupling_included": true, "bare_ionisation_energy_eV": 5.21, "bare_electron_affinity_eV": 3.68}, "fit": "8 cells of CdZnTe₂(001) on 6 of Te(10-10), with [100] along [1-210], in 159.5 Å² and 236 atoms; the film is strained by +0.8% and +0.7% in the plane and −1.0% along its normal", "values": {"valence_offset_eV": 0.02, "conduction_offset_eV": 1.14, "work_of_separation_J_per_m2": 0.28, "shortest_distance_across_A": 2.88, "interface_dipole_eV": 0.53, "alignment": "between types I and II, as the two valence edges are nearly level"}, "standard_errors": {}, "definitions": {"valence_offset_eV": "The film's valence edge less the substrate's.", "conduction_offset_eV": "The film's conduction edge less the substrate's.", "work_of_separation_J_per_m2": "The energy to part the interface into two relaxed slabs, with the film still strained.", "shortest_distance_across_A": "The shortest distance between an atom of the substrate and one of the film.", "interface_dipole_eV": "How far joining raises the film's levels against the substrate's, from where a common vacuum level puts them."}, "search": ["the learned potential PET-MAD, with D3's dispersion, relaxed 32 placings, and has a work of separation of 0.29 J/m² for this one", "Te ends, before relaxing and in one cell of its face, in Te, Te at 1.0 Å, Te at 2.1 Å", "CdZnTe₂(001) is made neutral by a partly filled outer plane, and ends, before relaxing and in 2 cells of its face, in Zn, Te₂ at 1.5 Å", "CdZnTe₂'s indices are on its ordered cell's axes, and its (001) is the (100) face of its parent zincblende"], "other_endings": [], "bonding": "shortest distance across 2.88 Å (Zn–Te, the film's atom first); contacts within 1.17 times their covalent radii and 0.7 Å of both atoms' shortest: Zn–Te 1.9 per nm² at 2.88–2.96 Å", "structure": {"cell_A": [[8.933, 0.0, 0.0], [0.0, 17.851, 0.0], [0.0, 0.0, 60.48]], "symbols": "Te Te Te Te Te Te Te Te Te Te Te Te Te Te Te Te Te Te Te Te Te Te Te Te Te Te Te Te Te Te Te Te Te Te Te Te Te Te Te Te Te Te Te Te Te Te Te Te Te Te Te Te Te Te Te Te Te Te Te Te Te Te Te Te Te Te Te Te Te Te Te Te Te Te Te Te Te Te Te Te Te Te Te Te Te Te Te Te Te Te Te Te Te Te Te Te Te Te Te Te Te Te Te Te Te Te Te Te Zn Te Te Cd Cd Te Te Zn Zn Te Te Cd Cd Te Te Zn Zn Te Te Cd Cd Te Te Zn Zn Te Te Cd Cd Te Te Zn Zn Te Te Cd Cd Te Te Zn Zn Te Te Cd Cd Te Te Zn Zn Te Te Cd Cd Te Te Zn Zn Te Te Cd Cd Te Te Zn Zn Te Te Cd Cd Te Te Zn Zn Te Te Cd Cd Te Te Zn Zn Te Te Cd Cd Te Te Zn Zn Te Te Cd Cd Te Te Zn Zn Te Te Cd Cd Te Te Zn Zn Te Te Cd Cd Te Te Zn Zn Te Te Cd Cd Te Te Zn Zn Te Te Cd Cd Te Te Zn", "substrate_atoms": 108, "positions_from_the_learned_potential_A": [[2.75, 17.74, 6.87], [1.07, 1.9, 7.78], [2.82, 3.88, 8.89], [0.57, 17.84, 10.79], [3.28, 1.98, 11.8], [0.59, 3.97, 12.83], [2.83, 0.0, 14.65], [1.05, 1.98, 15.67], [2.83, 3.97, 16.7], [0.59, 0.0, 18.51], [3.28, 1.98, 19.54], [0.59, 3.97, 20.57], [2.83, 0.0, 22.38], [1.05, 1.98, 23.41], [2.81, 3.97, 24.44], [0.58, 0.15, 26.25], [3.36, 2.01, 27.38], [0.37, 4.14, 28.4], [2.75, 5.84, 6.87], [1.07, 7.85, 7.78], [2.82, 9.83, 8.89], [0.57, 5.94, 10.79], [3.28, 7.93, 11.8], [0.59, 9.92, 12.83], [2.83, 5.95, 14.65], [1.05, 7.93, 15.67], [2.83, 9.92, 16.7], [0.59, 5.95, 18.51], [3.28, 7.93, 19.54], [0.59, 9.92, 20.57], [2.83, 5.95, 22.38], [1.05, 7.93, 23.41], [2.81, 9.95, 24.46], [0.51, 6.02, 26.24], [3.24, 7.95, 27.2], [0.44, 9.92, 28.42], [2.75, 11.79, 6.87], [1.07, 13.8, 7.78], [2.82, 15.78, 8.89], [0.57, 11.89, 10.79], [3.28, 13.88, 11.8], [0.59, 15.87, 12.83], [2.83, 11.9, 14.65], [1.05, 13.88, 15.67], [2.83, 15.87, 16.7], [0.59, 11.9, 18.51], [3.28, 13.88, 19.54], [0.59, 15.87, 20.57], [2.83, 11.9, 22.38], [1.05, 13.88, 23.41], [2.79, 15.88, 24.43], [0.56, 11.94, 26.49], [3.2, 13.99, 27.43], [0.63, 16.04, 28.28], [7.22, 17.74, 6.87], [5.54, 1.9, 7.78], [7.28, 3.88, 8.89], [5.04, 17.84, 10.79], [7.75, 1.98, 11.8], [5.06, 3.97, 12.83], [7.29, 0.0, 14.65], [5.52, 1.98, 15.67], [7.29, 3.97, 16.7], [5.06, 0.0, 18.51], [7.75, 1.98, 19.54], [5.06, 3.97, 20.57], [7.29, 0.0, 22.38], [5.52, 1.98, 23.41], [7.28, 3.97, 24.43], [5.05, 0.09, 26.21], [7.71, 2.05, 27.31], [4.89, 4.23, 28.36], [7.22, 5.84, 6.87], [5.54, 7.85, 7.78], [7.28, 9.83, 8.89], [5.04, 5.94, 10.79], [7.75, 7.93, 11.8], [5.06, 9.92, 12.83], [7.29, 5.95, 14.65], [5.52, 7.93, 15.67], [7.29, 9.92, 16.7], [5.06, 5.95, 18.51], [7.75, 7.93, 19.54], [5.06, 9.92, 20.57], [7.29, 5.95, 22.38], [5.52, 7.93, 23.41], [7.28, 9.93, 24.44], [5.05, 6.04, 26.21], [7.71, 7.93, 27.28], [4.92, 9.8, 28.52], [7.22, 11.79, 6.87], [5.54, 13.8, 7.78], [7.28, 15.78, 8.89], [5.04, 11.89, 10.79], [7.75, 13.88, 11.8], [5.06, 15.87, 12.83], [7.29, 11.9, 14.65], [5.52, 13.88, 15.67], [7.29, 15.87, 16.7], [5.06, 11.9, 18.51], [7.75, 13.88, 19.54], [5.06, 15.87, 20.57], [7.29, 11.9, 22.38], [5.52, 13.88, 23.41], [7.25, 15.88, 24.42], [4.98, 11.95, 26.59], [7.72, 14.01, 27.55], [4.93, 16.02, 28.27], [2.42, 4.91, 53.61], [4.87, 4.91, 53.61], [4.44, 0.44, 53.61], [0.2, 2.68, 51.84], [4.66, 2.68, 51.84], [6.89, 2.66, 50.12], [2.43, 2.68, 50.12], [2.43, 4.9, 48.68], [6.89, 4.9, 48.68], [4.66, 4.9, 47.23], [4.66, 0.44, 47.23], [0.19, 2.67, 45.52], [4.66, 2.67, 45.52], [6.89, 2.67, 43.81], [2.43, 2.67, 43.81], [2.43, 4.9, 42.36], [6.89, 4.9, 42.36], [4.66, 4.9, 40.91], [4.66, 0.44, 40.91], [0.19, 2.67, 39.2], [4.66, 2.67, 39.2], [6.89, 2.67, 37.49], [2.43, 2.67, 37.49], [2.43, 4.9, 36.04], [6.89, 4.9, 36.04], [4.66, 4.96, 34.61], [4.67, 0.45, 34.62], [0.15, 2.72, 32.95], [4.79, 2.74, 32.94], [6.94, 2.33, 31.21], [2.46, 2.94, 31.29], [7.15, 4.67, 30.18], [2.42, 13.84, 53.61], [4.87, 13.83, 53.61], [4.44, 9.37, 53.61], [0.2, 11.6, 51.84], [4.66, 11.6, 51.84], [6.89, 11.59, 50.12], [2.43, 11.6, 50.12], [2.43, 13.83, 48.68], [6.89, 13.83, 48.68], [4.66, 13.83, 47.23], [4.66, 9.36, 47.23], [0.19, 11.6, 45.52], [4.66, 11.6, 45.52], [6.89, 11.6, 43.81], [2.43, 11.6, 43.81], [2.43, 13.83, 42.36], [6.89, 13.83, 42.36], [4.66, 13.83, 40.91], [4.66, 9.36, 40.91], [0.19, 11.6, 39.2], [4.66, 11.6, 39.2], [6.89, 11.6, 37.49], [2.43, 11.6, 37.49], [2.43, 13.83, 36.04], [6.89, 13.83, 36.04], [4.66, 13.78, 34.64], [4.66, 9.34, 34.55], [0.19, 11.54, 32.81], [4.61, 11.61, 32.83], [6.83, 11.41, 31.1], [2.38, 11.99, 31.12], [7.11, 13.79, 30.33], [6.89, 9.37, 53.61], [0.41, 9.37, 53.61], [8.91, 4.91, 53.61], [4.66, 7.14, 51.84], [0.19, 7.14, 51.84], [2.43, 7.13, 50.12], [6.89, 7.14, 50.12], [6.89, 9.36, 48.68], [2.43, 9.36, 48.68], [0.19, 9.36, 47.23], [0.19, 4.9, 47.23], [4.66, 7.13, 45.52], [0.19, 7.13, 45.52], [2.43, 7.13, 43.81], [6.89, 7.13, 43.81], [6.89, 9.36, 42.36], [2.43, 9.36, 42.36], [0.19, 9.36, 40.91], [0.19, 4.9, 40.91], [4.66, 7.13, 39.2], [0.19, 7.13, 39.2], [2.43, 7.13, 37.49], [6.89, 7.13, 37.49], [6.89, 9.36, 36.04], [2.43, 9.36, 36.04], [0.18, 9.34, 34.58], [0.19, 4.99, 34.6], [4.67, 7.11, 32.75], [0.18, 7.17, 32.74], [2.42, 7.15, 31.01], [6.87, 7.09, 30.99], [2.67, 9.6, 30.33], [6.89, 0.45, 53.61], [0.41, 0.44, 53.61], [8.91, 13.83, 53.61], [4.66, 16.06, 51.84], [0.19, 16.07, 51.84], [2.43, 16.05, 50.12], [6.89, 16.07, 50.12], [6.89, 0.44, 48.68], [2.43, 0.44, 48.68], [0.19, 0.44, 47.23], [0.19, 13.83, 47.23], [4.66, 16.06, 45.52], [0.19, 16.06, 45.52], [2.43, 16.06, 43.81], [6.89, 16.06, 43.81], [6.89, 0.44, 42.36], [2.43, 0.44, 42.36], [0.19, 0.44, 40.91], [0.19, 13.83, 40.91], [4.66, 16.06, 39.2], [0.19, 16.06, 39.2], [2.43, 16.06, 37.49], [6.89, 16.06, 37.49], [6.89, 0.44, 36.04], [2.43, 0.44, 36.04], [0.2, 0.44, 34.63], [0.19, 13.74, 34.63], [4.84, 16.01, 32.96], [0.23, 16.0, 32.99], [2.52, 15.9, 31.31], [7.01, 16.17, 31.21], [2.5, 0.5, 31.24]], "relaxed_positions_A": [[2.75, 17.74, 6.87], [1.07, 1.9, 7.78], [2.82, 3.88, 8.89], [0.57, 17.84, 10.79], [3.28, 1.98, 11.8], [0.59, 3.97, 12.83], [2.83, 0.0, 14.65], [1.05, 1.98, 15.67], [2.83, 3.97, 16.7], [0.59, 0.0, 18.51], [3.28, 1.98, 19.54], [0.59, 3.97, 20.57], [2.83, 0.0, 22.38], [1.05, 1.98, 23.41], [2.82, 3.96, 24.43], [0.56, 0.11, 26.23], [3.34, 2.02, 27.32], [0.37, 4.11, 28.36], [2.75, 5.84, 6.87], [1.07, 7.85, 7.78], [2.82, 9.83, 8.89], [0.57, 5.94, 10.79], [3.28, 7.93, 11.8], [0.59, 9.92, 12.83], [2.83, 5.95, 14.65], [1.05, 7.93, 15.67], [2.83, 9.92, 16.7], [0.59, 5.95, 18.51], [3.28, 7.93, 19.54], [0.59, 9.92, 20.57], [2.83, 5.95, 22.38], [1.05, 7.93, 23.41], [2.81, 9.93, 24.47], [0.5, 5.99, 26.2], [3.22, 7.9, 27.15], [0.44, 9.89, 28.39], [2.75, 11.79, 6.87], [1.07, 13.8, 7.78], [2.82, 15.78, 8.89], [0.57, 11.89, 10.79], [3.28, 13.88, 11.8], [0.59, 15.87, 12.83], [2.83, 11.9, 14.65], [1.05, 13.88, 15.67], [2.83, 15.87, 16.7], [0.59, 11.9, 18.51], [3.28, 13.88, 19.54], [0.59, 15.87, 20.57], [2.83, 11.9, 22.38], [1.05, 13.88, 23.41], [2.8, 15.87, 24.44], [0.55, 11.93, 26.5], [3.2, 13.97, 27.41], [0.61, 16.02, 28.26], [7.22, 17.74, 6.87], [5.54, 1.9, 7.78], [7.28, 3.88, 8.89], [5.04, 17.84, 10.79], [7.75, 1.98, 11.8], [5.06, 3.97, 12.83], [7.29, 0.0, 14.65], [5.52, 1.98, 15.67], [7.29, 3.97, 16.7], [5.06, 0.0, 18.51], [7.75, 1.98, 19.54], [5.06, 3.97, 20.57], [7.29, 0.0, 22.38], [5.52, 1.98, 23.41], [7.3, 3.96, 24.45], [5.07, 0.09, 26.18], [7.68, 2.04, 27.28], [4.91, 4.13, 28.29], [7.22, 5.84, 6.87], [5.54, 7.85, 7.78], [7.28, 9.83, 8.89], [5.04, 5.94, 10.79], [7.75, 7.93, 11.8], [5.06, 9.92, 12.83], [7.29, 5.95, 14.65], [5.52, 7.93, 15.67], [7.29, 9.92, 16.7], [5.06, 5.95, 18.51], [7.75, 7.93, 19.54], [5.06, 9.92, 20.57], [7.29, 5.95, 22.38], [5.52, 7.93, 23.41], [7.28, 9.93, 24.44], [5.04, 5.99, 26.16], [7.7, 7.93, 27.21], [4.9, 9.76, 28.5], [7.22, 11.79, 6.87], [5.54, 13.8, 7.78], [7.28, 15.78, 8.89], [5.04, 11.89, 10.79], [7.75, 13.88, 11.8], [5.06, 15.87, 12.83], [7.29, 11.9, 14.65], [5.52, 13.88, 15.67], [7.29, 15.87, 16.7], [5.06, 11.9, 18.51], [7.75, 13.88, 19.54], [5.06, 15.87, 20.57], [7.29, 11.9, 22.38], [5.52, 13.88, 23.41], [7.26, 15.88, 24.42], [4.98, 11.9, 26.6], [7.69, 13.99, 27.52], [4.95, 16.02, 28.26], [2.42, 4.91, 53.6], [4.87, 4.9, 53.61], [4.44, 0.44, 53.6], [0.19, 2.67, 51.84], [4.66, 2.68, 51.84], [6.89, 2.66, 50.11], [2.42, 2.67, 50.11], [2.42, 4.9, 48.67], [6.89, 4.9, 48.67], [4.66, 4.9, 47.23], [4.66, 0.44, 47.23], [0.19, 2.67, 45.51], [4.66, 2.67, 45.51], [6.89, 2.67, 43.8], [2.42, 2.67, 43.8], [2.42, 4.9, 42.35], [6.89, 4.9, 42.35], [4.66, 4.9, 40.91], [4.66, 0.44, 40.91], [0.19, 2.67, 39.2], [4.66, 2.67, 39.2], [6.89, 2.67, 37.48], [2.42, 2.67, 37.48], [2.42, 4.9, 36.04], [6.89, 4.9, 36.04], [4.66, 4.96, 34.6], [4.66, 0.45, 34.59], [0.17, 2.71, 32.96], [4.78, 2.74, 32.93], [6.94, 2.33, 31.19], [2.46, 2.94, 31.26], [7.25, 4.69, 30.31], [2.42, 13.83, 53.6], [4.87, 13.83, 53.61], [4.44, 9.37, 53.6], [0.19, 11.6, 51.84], [4.66, 11.6, 51.84], [6.89, 11.59, 50.11], [2.42, 11.6, 50.11], [2.42, 13.82, 48.67], [6.89, 13.82, 48.67], [4.66, 13.82, 47.23], [4.66, 9.36, 47.23], [0.19, 11.59, 45.51], [4.66, 11.59, 45.51], [6.89, 11.59, 43.8], [2.42, 11.59, 43.8], [2.42, 13.82, 42.35], [6.89, 13.82, 42.35], [4.66, 13.82, 40.91], [4.66, 9.36, 40.91], [0.19, 11.59, 39.2], [4.66, 11.59, 39.2], [6.89, 11.59, 37.48], [2.42, 11.59, 37.48], [2.42, 13.82, 36.04], [6.89, 13.82, 36.04], [4.66, 13.78, 34.62], [4.65, 9.34, 34.53], [0.19, 11.54, 32.82], [4.62, 11.6, 32.85], [6.83, 11.38, 31.08], [2.38, 11.97, 31.11], [7.09, 13.78, 30.41], [6.89, 9.37, 53.6], [0.4, 9.37, 53.61], [8.9, 4.9, 53.6], [4.66, 7.14, 51.84], [0.19, 7.14, 51.84], [2.42, 7.12, 50.11], [6.89, 7.14, 50.11], [6.89, 9.36, 48.67], [2.42, 9.36, 48.67], [0.19, 9.36, 47.23], [0.19, 4.9, 47.23], [4.66, 7.13, 45.51], [0.19, 7.13, 45.51], [2.42, 7.13, 43.8], [6.89, 7.13, 43.8], [6.89, 9.36, 42.35], [2.42, 9.36, 42.35], [0.19, 9.36, 40.91], [0.19, 4.9, 40.91], [4.66, 7.13, 39.2], [0.19, 7.13, 39.2], [2.42, 7.13, 37.48], [6.89, 7.13, 37.48], [6.89, 9.36, 36.04], [2.42, 9.36, 36.04], [0.18, 9.34, 34.56], [0.18, 4.98, 34.58], [4.68, 7.11, 32.76], [0.2, 7.17, 32.74], [2.43, 7.11, 30.98], [6.89, 7.12, 30.97], [2.69, 9.57, 30.42], [6.89, 0.45, 53.6], [0.4, 0.44, 53.61], [8.9, 13.83, 53.6], [4.66, 16.06, 51.84], [0.19, 16.06, 51.84], [2.42, 16.05, 50.11], [6.89, 16.06, 50.11], [6.89, 0.44, 48.67], [2.42, 0.44, 48.67], [0.19, 0.44, 47.23], [0.19, 13.82, 47.23], [4.66, 16.06, 45.51], [0.19, 16.06, 45.51], [2.42, 16.06, 43.8], [6.89, 16.06, 43.8], [6.89, 0.44, 42.35], [2.42, 0.44, 42.35], [0.19, 0.44, 40.91], [0.19, 13.82, 40.91], [4.66, 16.06, 39.2], [0.19, 16.06, 39.2], [2.42, 16.06, 37.48], [6.89, 16.06, 37.48], [6.89, 0.44, 36.04], [2.42, 0.44, 36.04], [0.2, 0.44, 34.61], [0.18, 13.75, 34.61], [4.83, 16.01, 32.97], [0.24, 16.0, 32.99], [2.51, 15.88, 31.29], [6.99, 16.18, 31.19], [2.49, 0.49, 31.24]], "largest_force_eV_per_A": 0.076}, "notes_on_the_results": {"warnings": ["CdZnTe₂'s bare levels, and so the dipole, are those of its partly filled plane, and may be far from a real surface's. So may the line-up, where the crystals hardly bond.", "The joined cell has rearranged, moving an atom of Zn in CdZnTe₂ by 1.5 Å, and another search could end elsewhere.", "Alone, the slab of CdZnTe₂ has rearranged, moving an atom of Zn by 1.4 Å. Its bare levels are that slab's, and the work is measured against it."]}, "run_times": ["structure search with the learned potential PET-MAD and D3 (236 atoms): 394 s on 16 vCPUs (AMD EPYC).", "r²SCAN+rVV10 potentials and edges of a bulk crystal in our DFT code, 2 runs (3 to 4 atoms): 4 to 5 s each on 16 vCPUs (AMD EPYC).", "HSE06 band edges of a bulk crystal in our DFT code, 2 runs (3 to 4 atoms): 7 to 8 s each on 16 vCPUs (AMD EPYC).", "r²SCAN+rVV10 relaxation of a slab in our DFT code (236 atoms): 737 s on 60 vCPUs (Intel Xeon).", "r²SCAN+rVV10 single point of a slab in our DFT code (236 atoms): 391 s on 60 vCPUs (Intel Xeon).", "r²SCAN+rVV10 relaxation of a slab in our DFT code, 2 runs (108 to 128 atoms): 143 to 178 s each on 16 vCPUs (AMD EPYC).", "r²SCAN+rVV10 single point of a slab in our DFT code, 2 runs (108 to 128 atoms): 288 to 408 s each on 16 vCPUs (Intel Xeon).", "r²SCAN+rVV10 relaxation of a slab in our DFT code, with no result as it stopped with an error, 2 runs: 358 to 519 s each on 16 vCPUs (AMD EPYC)."]}